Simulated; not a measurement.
{"formula": "Sr6ScRu2O12", "space_group": "C2/m", "property": "magnetic ground state among collinear orders", "method": {"name": "r²SCAN", "program": "dft", "known_error": "On oxides and halides that come out as metals without a U in our tests, it told rightly whether a magnet has a net moment or is an antiferromagnet in 25 of 44, and gave moments to 32 of 38 that have no magnetic order. Its competing phases and elements may have used one too. Put on one zero, their energies agreed within 0.13 meV per atom in nine of ten, but about one magnetic run in fifty ended in another state."}, "notes": ["The moments are spins alone, and a site's is that within a sphere whose radius is about 0.4 of its atom's shortest bond. That holds only a third to three quarters of a 4d or 5d ion's spin.", "A label such as O1 counts that element's sites, in the structure's order.", "Without a U, r²SCAN can turn an insulating oxide or halide with moments into a metal.", "r²SCAN can give a metal moments that are too large, or that the real one lacks, and can choose the wrong order."], "caution": "Some of these results are doubtful; see the notes after them.", "structure": {"cell": {"a": 16.791, "b": 5.599, "c": 6.883, "beta": 113.98}, "sites": [["Sr", "4i", 0.118, 0, 0.7122], ["Sr", "4i", 0.2124, 0, 0.2888], ["Sr", "4i", 0.4508, 0, 0.7108], ["Sc", "2a", 0, 0, 0], ["Ru", "4i", 0.3328, 0, 0.0015], ["O", "4e", 0.25, 0.25, 0], ["O", "4i", 0.0587, 0, 0.3334], ["O", "4i", 0.2805, 0, 0.6835], ["O", "4i", 0.3839, 0, 0.3171], ["O", "8j", 0.0855, 0.2583, -0.0025]], "relaxed_in": "r²SCAN", "starting_structure": "a guess, made by putting other elements into another crystal's structure, and relaxing or resizing it with learned potentials"}, "values": {"magnetic_order": "ferromagnetic", "kind_of_order_is_decided_in_this_method": false, "net_moment_μB_per_formula_unit": 5.0, "magnetisation_T": 0.2, "site_moments_μB": {"Ru": 1.31, "O1": 0.19, "O2": 0.03, "O3": 0.11, "O4": 0.12, "O5": 0.09}, "spin_polarisation_at_fermi_level_percent": -100, "whole_band_gap_of_the_insulating_spin_eV": 2.12, "list_of_orders": [{"order": "parallel spins", "energy_meV_per_magnetic_atom": 0}, {"order": "spins opposed in none of the Ru–Ru pairs at 3.94 Å, all at 5.62 Å and 1/3 at 6.88 Å", "energy_meV_per_magnetic_atom": 1.9}, {"order": "spins opposed in none of the Ru–Ru pairs at 3.94 Å, none at 5.62 Å and all at 6.88 Å", "energy_meV_per_magnetic_atom": 3.5}, {"order": "spins opposed in none of the Ru–Ru pairs at 3.94 Å, all at 5.62 Å and 2/3 at 6.88 Å", "energy_meV_per_magnetic_atom": 3.9}, {"order": "spins opposed in all of the Ru–Ru pairs at 3.94 Å, none at 5.62 Å and all at 6.88 Å", "energy_meV_per_magnetic_atom": 58}]}, "ground_state": {"method": "r²SCAN", "program": "dft", "energy_above_hull_meV_per_atom": 0}, "notes_on_the_results": {"notes": ["By their coarse meshes of k-points, the list's energies can be several meV off.", "The polarisation is averaged over about 0.1 eV, and is negative since it favours the minority spin.", "The magnetic order is undecided, since the lowest states are too close to rank with confidence. One of them has opposed spins and no net moment, and the values are for another. The pairs that O bridges at over 140° are Ru–O–Ru at 3.94 Å (180°).", "This is the lowest state found from 14 collinear starts. The list's distances and energies, per Ru, are from rougher runs with fewer k-points, on the structure relaxed from parallel spins. With the two compared states relaxed and with the full k-points, the best other state lies 0.4 meV per Ru higher. The list leaves out further states, from +11.6 up.", "It is a half-metal, with its gap in the majority spin.", "The ground state leaves out spin–orbit coupling, which is strong on Ru, and can change or remove the moments, and with them the order and any gap."]}}